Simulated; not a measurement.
{"formula": "TlIO2F2", "space_group": "Pca2_1", "property": "orbital make-up of the electronic states", "method": {"name": "r²SCAN, with Löwdin's projections of the states", "program": "our DFT code", "known_error": "In our tests on 61 crystals, our DFT code and VASP agreed within 0.05 eV on a centre and 1 point on a share nine times in ten, but another choice of orbitals often changes a share by 10 to 60% of itself, and typically moves a centre by 0.1 eV, or by 0.3 for an early metal's d and 0.7 for a metal's p."}, "notes": ["Our DFT code projects the states on free atoms' orbitals, made orthogonal by Löwdin's method, and our own script averages over energy, so counts and shares are approximate.", "A shell's centre is the mean energy of the middle 80% of its filled states, over all its element's atoms, and its marks are the means around their 10% and 90% points. Its count includes its share of the bonds, so a formally empty shell has one too.", "What a shell has below the lowest energy that is counted, as in the 2s bands of N, O and F, is left out, so its count can be short.", "Energies are from the valence-band top, and states are counted down to −12 eV, or −17 for Tl 6s. A shell may have gaps between its marks, so its centre is a mean and needn't be a level. Weight in a distant band can pull a mark far out, and the centre too.", "The shares of the highest filled and the lowest empty state are means over any states that are degenerate with them. Those within 0.3 eV can differ, since a flatter band nearby can outweigh that state.", "The rest of the states lies in shells that aren't named, such as most elements' outer s, or in no orbital, as between the atoms.", "These states are calculated without spin–orbit coupling, which would split I 5p and Tl 6p.", "The remaining notes are on the crystal's structure and ground state.", "The gap of a halide in r²SCAN is typically 25 to 35% too narrow, by our tests.", "With spin–orbit coupling a gap in r²SCAN is usually too narrow, so it needn't be nearer the real one than the gap without."], "structure": {"cell": {"a": 8.492, "b": 6.184, "c": 8.588}, "sites": [["Tl", "4a", 0.2097, 0.0306, 0], ["I", "4a", 0.0014, 0.4444, 0.2787], ["O", "4a", 0.0429, 0.6319, 0.9745], ["O", "4a", 0.1999, 0.3509, 0.2599], ["F", "4a", 0.0748, 0.8525, 0.7046], ["F", "4a", 0.0741, 0.7375, 0.3492]], "relaxed_in": "r²SCAN", "starting_structure": "a guess, made by putting other elements into another crystal's structure, and relaxing or resizing it with learned potentials"}, "values": {"filled_shells": {"Tl 6s": {"electrons_per_atom": 1.9, "centre_eV": -1.95, "lower_mark_eV": -4.3, "upper_mark_eV": -0.2}, "Tl 6p": {"electrons_per_atom": 0.4, "centre_eV": -2.9, "lower_mark_eV": -5.4, "upper_mark_eV": -1.0}, "I 5p": {"electrons_per_atom": 2.2, "centre_eV": -5.09, "lower_mark_eV": -7.6, "upper_mark_eV": -1.6}, "O 2p": {"electrons_per_atom": 4.9, "centre_eV": -2.03, "lower_mark_eV": -5.2, "upper_mark_eV": -0.4}, "F 2p": {"electrons_per_atom": 5.6, "centre_eV": -3.45, "lower_mark_eV": -6.0, "upper_mark_eV": -1.8}}, "shares_within_0.3_eV_of_the_valence_band_top_percent": {"O 2p": 53, "Tl 6s": 28, "F 2p": 9, "I 5p": 3, "Tl 6p": 1, "the rest": 6}, "shares_within_0.3_eV_of_the_conduction_band_bottom_percent": {"I 5p": 41, "Tl 6p": 25, "O 2p": 14, "F 2p": 7, "the rest": 13}, "shares_of_the_highest_filled_state_percent": {"O 2p": 49, "Tl 6s": 32, "F 2p": 11, "I 5p": 2, "the rest": 5}, "shares_of_the_lowest_empty_state_percent": {"I 5p": 40, "Tl 6p": 25, "O 2p": 14, "F 2p": 6, "the rest": 14}}, "ground_state": {"method": "r²SCAN", "program": "our DFT code", "energy_above_hull_meV_per_atom": 0, "magnetic_order": "none"}, "run_times": {"this_property": ["Our DFT code, r²SCAN single point with density of states (24 atoms, 36 k-points, 441-point k-mesh for the density of states): 1.8 min on 16 vCPUs (Intel Xeon)."]}}